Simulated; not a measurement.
{"material": "amorphous Si₇₉Mg₁₁Ti₁₀ oxide", "family": "silicate, aluminate and oxynitride glasses", "design": {"Al": 0, "Mg": 11, "Sr": 0, "La": 0, "Y": 0, "Sc": 0, "Ta": 0, "Ti": 10, "nitrogen": 0}, "nominal_atomic_percent": {"Si": 27.34, "Mg": 3.81, "Ti": 3.46, "O": 65.4}, "method": "One small cell of this glass, which a learned potential quenched from the melt. r²SCAN in the DFT code relaxed the atoms without spin, in a cell whose volume the potential had set, and HSE06 was run on the result. A gap lies between a cell's highest filled and lowest empty levels at Γ, so tail and defect states count. The formation energy is from the elements' crystals and O₂ and N₂ molecules, with no correction. The quench is many orders of magnitude faster than any real melt's, and the glass has no hydrogen or pores, so a deposited film may be denser or lighter. This composition may crystallise or unmix when it is really melted.", "check_against_measurements": "None of these values has been checked against measurements.", "atoms_in_the_cell": {"Mg": 3, "O": 53, "Si": 22, "Ti": 3}, "shows_crystalline_order": false, "formation_energy_ev_per_atom": -2.915, "r2scan_gap_ev": 2.993, "hse06_gap_ev": 4.332, "relaxation": {"converged": true, "steps": 12, "energy_change_ev": -0.154, "largest_force_left_ev_per_angstrom": 0.045}, "structure_from_the_learned_potential": {"cubic_cell_side_angstrom": 10.633, "positions_angstrom": {"Mg": [[1.447, 4.959, 10.538], [0.139, 8.611, 0.679], [9.987, 0.533, 9.395]], "O": [[3.371, 4.114, 10.33], [9.54, 9.221, 6.909], [4.016, 2.743, 2.026], [3.532, 7.941, 2.245], [2.366, 1.714, 0.36], [2.05, 9.843, 1.153], [4.901, 1.983, 10.286], [4.581, 8.633, 7.751], [7.016, 8.136, 6.549], [7.929, 5.222, 4.328], [3.862, 6.003, 4.595], [8.536, 6.418, 9.86], [0.99, 4.291, 1.566], [7.156, 2.194, 7.004], [10.264, 9.252, 9.536], [6.095, 10.479, 6.526], [7.645, 5.887, 1.63], [5.903, 5.891, 10.266], [10.048, 4.714, 6.068], [10.596, 0.794, 0.5], [10.406, 2.558, 7.574], [8.314, 9.316, 4.568], [3.489, 6.404, 8.547], [0.499, 6.731, 10.568], [6.148, 7.022, 3.372], [2.113, 1.788, 6.503], [9.246, 7.1, 5.522], [0.481, 0.152, 7.784], [9.194, 0.671, 3.172], [1.783, 4.493, 4.096], [6.923, 0.174, 10.522], [6.864, 8.172, 0.313], [5.911, 4.424, 3.067], [1.211, 1.056, 2.832], [4.629, 1.898, 6.837], [5.688, 4.13, 8.207], [10.388, 7.243, 8.03], [7.179, 9.834, 2.34], [1.865, 8.604, 7.946], [9.673, 8.859, 2.209], [4.731, 8.694, 5.139], [3.871, 3.125, 4.654], [10.603, 4.852, 8.868], [7.356, 2.569, 9.644], [3.391, 8.372, 10.145], [6.609, 2.167, 1.632], [8.326, 4.259, 7.929], [10.278, 3.053, 3.515], [4.859, 9.827, 1.113], [10.308, 5.648, 3.563], [3.032, 4.262, 6.525], [6.089, 1.701, 4.571], [10.629, 1.114, 5.264]], "Si": [[5.597, 8.956, 6.511], [10.484, 1.466, 3.675], [6.459, 1.731, 0.083], [7.268, 6.603, 0.217], [8.517, 8.467, 5.915], [9.879, 4.109, 7.552], [8.665, 9.76, 3.04], [3.398, 2.672, 6.216], [0.542, 4.354, 3.067], [6.029, 1.395, 6.161], [0.573, 1.368, 6.737], [9.394, 5.655, 4.887], [10.093, 6.413, 9.359], [7.086, 3.287, 8.199], [3.13, 4.623, 4.893], [6.969, 5.641, 3.095], [0.158, 8.894, 8.015], [3.657, 2.651, 0.469], [6.482, 9.616, 0.922], [1.367, 0.759, 1.224], [3.271, 8.049, 8.542], [3.469, 8.994, 0.994]], "Ti": [[4.482, 7.509, 3.791], [5.544, 2.679, 3.065], [4.609, 5.15, 9.253]]}}, "structure_relaxed_by_dft": {"cubic_cell_side_angstrom": 10.633, "positions_angstrom": {"Mg": [[1.434, 4.967, 10.542], [0.1, 8.633, 0.683], [10.221, 0.505, 9.377]], "O": [[3.367, 4.11, 10.404], [9.621, 9.211, 6.857], [4.018, 2.701, 2.081], [3.598, 7.917, 2.217], [2.382, 1.676, 0.396], [2.062, 9.814, 1.202], [4.932, 2.033, 10.327], [4.574, 8.556, 7.73], [7.045, 8.227, 6.55], [7.941, 5.163, 4.332], [3.815, 6.057, 4.621], [8.536, 6.401, 9.889], [0.818, 4.203, 1.466], [7.115, 2.142, 7.123], [10.326, 9.225, 9.489], [5.944, 10.525, 6.59], [7.671, 5.92, 1.68], [5.904, 5.902, 10.371], [10.069, 4.75, 6.059], [10.625, 0.701, 0.536], [10.508, 2.579, 7.514], [8.33, 9.393, 4.568], [3.525, 6.351, 8.616], [0.49, 6.732, 10.551], [6.176, 7.008, 3.447], [2.131, 1.737, 6.273], [9.204, 7.116, 5.437], [0.597, 0.16, 7.742], [9.167, 0.699, 3.084], [1.853, 4.489, 3.863], [6.929, 0.205, 10.555], [6.892, 8.194, 0.334], [5.888, 4.448, 3.04], [1.197, 1.062, 2.856], [4.594, 2.052, 6.876], [5.722, 4.168, 8.275], [10.324, 7.185, 8.009], [7.114, 9.849, 2.376], [1.854, 8.484, 7.903], [9.587, 8.849, 2.178], [4.758, 8.7, 5.122], [3.932, 3.22, 4.638], [10.613, 4.837, 8.871], [7.379, 2.626, 9.733], [3.35, 8.379, 10.128], [6.609, 2.155, 1.707], [8.361, 4.212, 7.912], [10.271, 3.058, 3.552], [4.847, 9.844, 1.058], [10.311, 5.643, 3.533], [2.832, 4.265, 6.423], [6.087, 1.744, 4.64], [10.541, 1.067, 5.244]], "Si": [[5.588, 8.965, 6.512], [10.448, 1.461, 3.663], [6.479, 1.756, 0.145], [7.295, 6.627, 0.267], [8.541, 8.503, 5.881], [9.927, 4.104, 7.531], [8.631, 9.79, 3.017], [3.365, 2.726, 6.142], [0.49, 4.333, 2.991], [5.965, 1.442, 6.22], [0.609, 1.343, 6.659], [9.402, 5.656, 4.862], [10.085, 6.388, 9.363], [7.103, 3.287, 8.264], [3.08, 4.659, 4.819], [6.981, 5.628, 3.124], [0.163, 8.806, 7.982], [3.664, 2.631, 0.52], [6.469, 9.637, 0.934], [1.378, 0.725, 1.272], [3.264, 8.0, 8.539], [3.474, 8.985, 0.99]], "Ti": [[4.507, 7.512, 3.798], [5.538, 2.698, 3.112], [4.649, 5.137, 9.362]]}}, "run_times": ["a learned potential's quench at 7 K/ps in LAMMPS, 4 melts to a run, 4 runs (399 atoms): 4,146 to 4,290 s each on 4 vCPUs (AMD EPYC).", "a learned potential's quench of 6 small cells in LAMMPS (81 atoms): 282 s on 4 vCPUs (AMD EPYC).", "r²SCAN relaxation, 6 runs (78 to 81 atoms): 27 to 182 s each on 16 vCPUs (AMD EPYC, Intel Xeon).", "r²SCAN single point, 6 runs (78 to 81 atoms): 6 to 9 s each on 16 vCPUs (AMD EPYC, Intel Xeon).", "HSE06 single point, 6 runs (78 to 81 atoms): 14 to 37 s each on 16 vCPUs (AMD EPYC, Intel Xeon)."]}